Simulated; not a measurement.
{"formula": "Fr4RbBr5", "space_group": "Immm", "property": "orbital make-up of the electronic states", "method": {"name": "r²SCAN+rVV10, with Löwdin's projections of the states", "program": "our DFT code", "known_error": "In our tests on 61 crystals, our DFT code and VASP agreed within 0.05 eV on a centre and 1 point on a share nine times in ten, but another choice of orbitals often changes a share by 10 to 60% of itself, and typically moves a centre by 0.1 eV, or by 0.3 for an early metal's d and 0.7 for a metal's p."}, "notes": ["Our DFT code projects the states on free atoms' orbitals, made orthogonal by Löwdin's method, and our own script averages over energy, so counts and shares are approximate.", "A shell's centre is the mean energy of the middle 80% of its filled states, over all its element's atoms, and its marks are the means around their 10% and 90% points. Its count includes its share of the bonds, so a formally empty shell has one too.", "Energies are from the valence-band top, and states are counted down to −17 eV. A shell may have gaps between its marks, so its centre is a mean and needn't be a level. Weight in a distant band can pull a mark far out, and the centre too.", "The shares of the highest filled and the lowest empty state are means over any states that are degenerate with them. Those within 0.3 eV can differ, since a flatter band nearby can outweigh that state.", "These states are calculated without spin–orbit coupling, which would split Br 4p and Rb 4p.", "The remaining notes are on the crystal's structure and ground state.", "Nearly all the compounds of Fr from which the hull is built are copies of like elements' compounds, so a missing competing phase is likelier than usual.", "The gap of a halide in r²SCAN+rVV10 is typically 25 to 35% too narrow, by our tests.", "With spin–orbit coupling a gap in r²SCAN+rVV10 is usually too narrow, so it needn't be nearer the real one than the gap without."], "caution": "Some of these results are doubtful; see the notes after them.", "values": {"filled_shells": {"Rb 4p": {"electrons_per_atom": 6.0, "centre_eV": -8.93, "lower_mark_eV": -9.0, "upper_mark_eV": -8.9}, "Br 4p": {"electrons_per_atom": 5.8, "centre_eV": -0.34, "lower_mark_eV": -0.7, "upper_mark_eV": -0.1}}, "shares_within_0.3_eV_of_the_valence_band_top_percent": {"Br 4p": 95, "the rest": 5}, "shares_within_0.3_eV_of_the_conduction_band_bottom_percent": {"Br 4p": 2, "the rest": 98}, "shares_of_the_highest_filled_state_percent": {"Br 4p": 93, "the rest": 7}, "shares_of_the_lowest_empty_state_percent": {"the rest": 100}}, "structure": {"cell": {"a": 5.102, "b": 7.28, "c": 25.835}, "sites": [["Fr", "4i", 0, 0, 0.1945], ["Fr", "4i", 0, 0, 0.3998], ["Rb", "2a", 0, 0, 0], ["Br", "2d", 0.5, 0, 0.5], ["Br", "4j", 0.5, 0, 0.0903], ["Br", "4j", 0.5, 0, 0.2965]], "relaxed_in": "r²SCAN+rVV10", "starting_structure": "a guess, made by putting other elements into another crystal's structure, with its cell estimated from like compounds, by learned potentials and a fit to DFT's volumes"}, "ground_state": {"method": "r²SCAN+rVV10", "program": "our DFT code", "energy_above_hull_meV_per_atom": 51, "magnetic_order": "none"}, "notes_on_the_results": {"notes": ["The highest energy at which Rb 4p holds most of the states is −8.88 eV, and the next band begins 3.25 eV above that.", "The rest of the states lies in shells that aren't named, such as most elements' outer s, or in no orbital, as between the atoms. At the conduction-band bottom it is so large that the named shells are a poor description. Most metals' empty p shells aren't projected on, so their neighbours' counts and shares take in part of that weight."]}, "run_times": {"this_property": ["Our DFT code, r²SCAN+rVV10 single point with density of states (10 atoms, 5×5×5 k-mesh, 11×11×11 k-mesh for the density of states): 47 s on 16 vCPUs (AMD EPYC)."]}}